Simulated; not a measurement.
{"title": "Ordered monolayers of R–PO(OH)₂ (R = 1H,1H,2H,2H-perfluorohexyl) on bare Al(111)", "method": "Plane-wave PAW DFT in VASP 6.6.1, at 0 K with no vibrations. rev-vdW-DF2 relaxed the structures, and r²SCAN+rVV10, optB88-vdW and BEEF-vdW are single points on those. The three vdW-DFs use VASP's recommended PAW datasets at 500 eV, and r²SCAN+rVV10 harder ones at 600 eV. The single points have real-space projectors, a dipole correction and on a metal a finer mesh of k-points than the relaxations. Smearing is Gaussian, of 0.15 eV on a metal and otherwise 0.03, and energies are extrapolated to none. At each density, rigid molecules with extended chains were packed from random starts, the learned potential PET-MAD-S with D3 relaxed and varied the best of those, and DFT relaxed the lowest few. The free molecule is the lowest of up to four conformers, with its chain extended. A second search on the potential began from the lowest arrangements of the heads and their protons that it had found with ethyl tails.", "known_errors": "This kind of calculation missed our marks against measured monolayers, each of which was compared at its measured density, or else at the one with the lowest energy per molecule. For 33 layers the change of work function was off by 0.5 to 0.6 eV (69 to 87%, by the functional), mostly too negative, which is about as poor as guessing one value. Only 8 of those were measured from a clean face, and there rev-vdW-DF2 was off by 0.4 eV (56%). The tilts of 22 were off by 23° (109%), mostly too large. The thicknesses of 13 were off by 18%, and the densities of 18 by 19%, both mostly too small. The energies are unchecked. A second, harder search of 55 random layers found a packing over 0.1 eV lower for 3 of them, by up to 0.3 eV (16%). It moved their changes of work function, which depend strongly on the packing, by about 0.14 eV (12%) on average, and by up to 1.6 eV. Finer k-points moved 16 layers' energies by at most 0.02 eV (0.3% on average). The layer is a perfect crystal with at most three molecules in its cell, on a flat face. So small a cell can space the heads unevenly, which overstates a layer's crowding. A real layer has disordered chains, domains and pinholes, and may rebuild the face, as thiolates do on Cu, Ag and Au by binding adatoms. The search started from the stated form of the head, with acidic protons free to move, so another form may be lower. No barrier to forming the layer, or to its falling apart, was calculated. The energies leave out the entropy that a gas loses on binding, and any solvent, so they don't by themselves say which density forms. ", "face": {"name": "bare Al(111)", "made": "The slab was cut from the bulk crystal, with 4 atomic layers. The lowest 2 are held at the bulk's places. It keeps the lattice constants of r²SCAN+rVV10, and was relaxed again in each layer's own cell.", "known_error": "This slab is thin: in single points with six more planes, three layers bound 0.05 to 0.14 eV (3 to 4%) more weakly, and their changes of work function were up to 0.1 eV (8%) more negative."}, "molecule": {"formula": "C₆H₆F₉O₃P", "smiles": "OP(=O)(O)CCC(F)(F)C(F)(F)C(F)(F)C(F)(F)F", "R": "1H,1H,2H,2H-perfluorohexyl"}, "equation": "R–PO(OH)₂ → RPO₃H* + ½ H₂", "notation": "* marks what is on the face, and a negative energy is downhill from the clean face and the gas. A tilt is from the face's normal, and the thickness runs from the clean face's highest atom to each molecule's highest, both other than H, and is averaged over the cell's molecules. The change of work function is that of the vacuum level over the face, against that under the slab.", "layers": [{"molecules_per_nm²": 3.63, "area_per_molecule_Å²": 27.6, "molecules_in_the_cell": 1, "k_points": "7×8", "energy_of_the_equation_per_molecule_eV": {"rev-vdW-DF2": -2.93, "r²SCAN+rVV10": -3.05, "optB88-vdW": -3.39, "BEEF-vdW": -2.76}, "energy_per_area_in_rev-vdW-DF2_eV_per_nm²": -10.6, "change_of_work_function_eV": {"rev-vdW-DF2": -0.05, "r²SCAN+rVV10": -0.15, "optB88-vdW": -0.02, "BEEF-vdW": 0.03}, "work_function_of_the_clean_slab_eV": {"rev-vdW-DF2": 4.25, "r²SCAN+rVV10": 4.17, "optB88-vdW": 4.23, "BEEF-vdW": 4.29}, "tilt_of_each_tail_degrees": [35], "thickness_Å": 10.5, "gauche_bonds_within_the_cell's_tails": 0, "each_molecule's_bonds_to_the_face_Å": ["O–Al 1.91, O–Al 1.95"], "packings_relaxed_with_the_potential": 234, "DFT's_other_packings_above_it_eV_per_molecule": [0.01, 0.16]}, {"molecules_per_nm²": 2.9, "area_per_molecule_Å²": 34.4, "molecules_in_the_cell": 1, "k_points": "6×9", "energy_of_the_equation_per_molecule_eV": {"rev-vdW-DF2": -2.81, "r²SCAN+rVV10": -2.86, "optB88-vdW": -3.25, "BEEF-vdW": -2.64}, "energy_per_area_in_rev-vdW-DF2_eV_per_nm²": -8.1, "change_of_work_function_eV": {"rev-vdW-DF2": -0.39, "r²SCAN+rVV10": -0.47, "optB88-vdW": -0.36, "BEEF-vdW": -0.32}, "work_function_of_the_clean_slab_eV": {"rev-vdW-DF2": 4.22, "r²SCAN+rVV10": 4.14, "optB88-vdW": 4.2, "BEEF-vdW": 4.26}, "tilt_of_each_tail_degrees": [51], "thickness_Å": 9.6, "gauche_bonds_within_the_cell's_tails": 0, "each_molecule's_bonds_to_the_face_Å": ["O–Al 1.91, O–Al 1.95"], "packings_relaxed_with_the_potential": 239, "DFT's_other_packings_above_it_eV_per_molecule": [0.05, 0.05]}, {"molecules_per_nm²": 2.42, "area_per_molecule_Å²": 41.3, "molecules_in_the_cell": 1, "k_points": "6×8", "energy_of_the_equation_per_molecule_eV": {"rev-vdW-DF2": -2.81, "r²SCAN+rVV10": -2.88, "optB88-vdW": -3.19, "BEEF-vdW": -2.71}, "energy_per_area_in_rev-vdW-DF2_eV_per_nm²": -6.8, "change_of_work_function_eV": {"rev-vdW-DF2": -0.69, "r²SCAN+rVV10": -0.77, "optB88-vdW": -0.67, "BEEF-vdW": -0.62}, "work_function_of_the_clean_slab_eV": {"rev-vdW-DF2": 4.24, "r²SCAN+rVV10": 4.16, "optB88-vdW": 4.21, "BEEF-vdW": 4.27}, "tilt_of_each_tail_degrees": [49], "thickness_Å": 8.8, "gauche_bonds_within_the_cell's_tails": 0, "each_molecule's_bonds_to_the_face_Å": ["O–Al 1.90, O–Al 1.90"], "packings_relaxed_with_the_potential": 239, "DFT's_other_packings_above_it_eV_per_molecule": [0.01, 0.05, 0.37]}], "between_the_densities": {"molecules_per_nm²_with_the_lowest_energy_per_molecule": {"rev-vdW-DF2": 3.63, "r²SCAN+rVV10": 3.63, "optB88-vdW": 3.63, "BEEF-vdW": 3.63}, "one_density_is_within_0.05_eV_of_the_lowest_in_every_method": true, "energy_of_each_added_molecule_eV": {"from 2.42 to 2.90 per nm²": {"rev-vdW-DF2": -2.8, "r²SCAN+rVV10": -2.7, "optB88-vdW": -3.5, "BEEF-vdW": -2.3}, "from 2.90 to 3.63 per nm²": {"rev-vdW-DF2": -3.4, "r²SCAN+rVV10": -3.8, "optB88-vdW": -4.0, "BEEF-vdW": -3.3}}, "note": "An added molecule's energy is a small difference between two layers, which magnifies their errors several times."}, "structure_of_one_layer": {"molecules_per_nm²": 3.63, "cell_Å": [[-5.641, 0.0, 0.0], [0.0, -4.885, 0.0], [0.0, 0.0, 36.0]], "atoms_Å": ["Al -2.82 -3.26 1.00 held", "Al -1.41 -4.07 3.30 held", "Al -0.04 0.04 5.66", "Al -4.27 -0.84 7.87", "Al 0.00 -3.26 1.00 held", "Al -4.23 -4.07 3.30 held", "Al -2.81 -0.02 5.64", "Al -1.48 -0.84 8.29", "Al -1.41 -0.81 1.00 held", "Al 0.00 -1.63 3.30 held", "Al -4.24 -2.46 5.63", "Al -2.80 -3.31 7.88", "Al -4.23 -0.81 1.00 held", "Al -2.82 -1.63 3.30 held", "Al -1.37 -2.40 5.71", "Al 0.05 -3.30 8.22", "O -1.53 -1.08 10.23", "P -0.85 -2.25 10.97", "O 0.14 -3.06 10.12", "O -1.92 -3.28 11.57", "C -0.03 -1.48 12.37", "C 0.83 -2.39 13.26", "C 1.50 -1.52 14.31", "F 2.34 -0.60 13.69", "F 0.55 -0.80 14.99", "C 2.36 -2.30 15.35", "F 1.61 -3.34 15.83", "F 3.44 -2.82 14.67", "C 2.89 -1.49 16.57", "F 3.65 -0.45 16.10", "F 1.83 -0.99 17.27", "C 3.77 -2.28 17.60", "F 4.21 -1.41 18.53", "F 3.04 -3.24 18.21", "F 4.83 -2.85 17.00", "H -1.92 -4.15 11.10", "H 0.58 -0.69 11.91", "H -0.83 -0.99 12.96", "H 0.22 -3.15 13.77", "H 1.61 -2.90 12.67"]}, "run_times": ["rev-vdW-DF2 relaxation of a molecule in VASP, with the learned potential PET-MAD-S choosing the steps, 4 runs (25 atoms): 534 to 1,368 s each on 32 vCPUs (AMD EPYC, Intel Xeon).", "single points of a molecule in VASP, in rev-vdW-DF2, optB88-vdW, BEEF-vdW (25 atoms): 725 s on 32 vCPUs (AMD EPYC).", "single points of a molecule in VASP, in r²SCAN+rVV10 (25 atoms): 370 s on 32 vCPUs (AMD EPYC).", "rev-vdW-DF2 relaxation of a molecule in VASP, with the learned potential PET-MAD-S choosing the steps (2 atoms): 160 s on 8 vCPUs (AMD EPYC).", "single points of a molecule in VASP, in rev-vdW-DF2, optB88-vdW, BEEF-vdW (2 atoms): 206 s on 8 vCPUs (AMD EPYC).", "single points of a molecule in VASP, in r²SCAN+rVV10 (2 atoms): 183 s on 8 vCPUs (AMD EPYC).", "search over packings with the learned potential PET-MAD-S and D3, 18 runs (28 to 48 atoms): 140 to 628 s each on 16 vCPUs (AMD EPYC, Intel Xeon).", "rev-vdW-DF2 relaxation in VASP, with the learned potential PET-MAD-S choosing the steps, 18 runs (16 to 48 atoms): 410 to 3,319 s each on 16 vCPUs (AMD EPYC, Intel Xeon).", "single points in VASP, in rev-vdW-DF2, optB88-vdW, BEEF-vdW, 10 runs (16 to 48 atoms): 394 to 1,878 s each on 16 vCPUs (AMD EPYC, Intel Xeon).", "single points in VASP, in r²SCAN+rVV10, 6 runs (16 to 48 atoms): 591 to 1,807 s each on 32 vCPUs (AMD EPYC, Intel Xeon).", "single points in VASP, in rev-vdW-DF2, with spin, 3 runs (40 to 48 atoms): 389 to 598 s each on 16 vCPUs (AMD EPYC)."]}